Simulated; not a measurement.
{"formula": "Ba3Y2ReO9", "space_group": "P-3m1", "property": "lattice thermal conductivity", "of": {"temperature_K": 300}, "method": {"name": "harmonic phonons by finite displacements in r²SCAN", "program": "Our DFT code for the forces and phonopy 4.13 for the interpolation, with our own scripts for the force constants and sums", "known_error": "In our tests of r²SCAN, 11 of 136 crystals with a measured structure had an imaginary mode, and in 7 crystals whose lowest mode was at 20i to 73i cm⁻¹, VASP's lay within 9 cm⁻¹ of it."}, "notes": ["The electrons are smeared by 0.15 eV, which weakens any anomaly that comes from the Fermi surface.", "The k-points can move a metal's low modes far: in our tests a denser mesh raised one by half in one metal, and made a large imaginary one real in another.", "The spectrum is that of this magnetic state, and weak moments that the real metal lacks could hide an instability.", "The values leave out spin–orbit coupling.", "The remaining notes are on the crystal's structure and ground state.", "Without a U, r²SCAN can turn an insulating oxide or halide with moments into a metal.", "The magnetic orders were compared without spin–orbit coupling, which is strong on Re, and can change which is lowest.", "r²SCAN can give a metal moments that are too large, or that the real one lacks, and can choose the wrong order."], "caution": "Some of these results are doubtful; see the notes after them.", "structure": {"cell": {"a": 6.036, "c": 7.334}, "sites": [["Ba", "1a", 0, 0, 0], ["Ba", "2d", "1/3", "2/3", 0.3153], ["Y", "2d", "1/3", "2/3", 0.8276], ["Re", "1b", 0, 0, 0.5], ["O", "3e", 0.5, 0, 0], ["O", "6i", 0.1519, 0.8481, 0.6474]], "relaxed_in": "r²SCAN", "starting_structure": "a guess, made by putting other elements into another crystal's structure, and relaxing or resizing it with learned potentials"}, "values": {"conductivity_W_per_m_K": null}, "ground_state": {"method": "r²SCAN", "program": "our DFT code", "energy_above_hull_meV_per_atom": 6, "magnetic_order": "ferromagnetic", "kind_of_order_is_decided_in_this_method": false}, "notes_on_the_results": {"notes": ["No conductivity was calculated, since the Boltzmann equation needs every phonon to be real.", "The imaginary modes weren't calculated again with more k-points, although too few can make one where the bands are steep.", "There are imaginary modes at 4 of the 4 wavevectors that were calculated. The lowest calculated mode is 396i cm⁻¹ at L. It has 93% of its kinetic energy on O. O moves furthest. So in r²SCAN the crystal would distort at 0 K, but that functional can invent such a mode in a magnetic metal. In our test it gave a stable ferromagnet (hcp Co) a mode of about 250i cm⁻¹ in two codes, where PBEsol has a real one at 266 cm⁻¹.", "The remaining notes are on the crystal's structure and ground state.", "The magnetic order is undecided, since the lowest states are too close to rank with confidence.", "The Re ions lie on a symmetry axis and, by a rough count from the net moment, may have their d level partly filled. Uniform strains that split it led to no clearly lower state, but no run started from a Jahn–Teller distortion that alternates from ion to ion. So r²SCAN could have missed a gap that needs such a distortion, or an order of the orbitals or charges.", "Spin–orbit coupling takes the ground state's density of states at the Fermi level from 0.14 to 0.17 per eV per atom."]}, "run_times": {"this_property": ["Our DFT code, r²SCAN single point (15 atoms, 144 k-points, spin-polarised): 66 s on 4 vCPUs (Intel Xeon).", "Our DFT code, r²SCAN single point, 56 runs (spin-polarised): from 32 s (15 atoms, 144 k-points) to 3.3 min (30 atoms, 72 k-points) on 16 vCPUs, summing to 93 min.", "phonopy, phonon spectrum and thermal properties from given force constants (15 atoms): 3 s on 4 vCPUs (AMD EPYC).", "phonopy, phonon density of states from given force constants (15 atoms): 2 s on 4 vCPUs (AMD EPYC).", "Together these used 25 vCPU-hours."]}}